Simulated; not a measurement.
{"series": "Local modes of B_Ga(0) across hosts", "what_changes": "the host", "about": "These values are gathered from the members' own records, and the series may have further members that aren't given here. A pair of members is compared in the methods that have both. The methods disagree on it if two put it in opposite orders, each by more than any stated margin, and it's otherwise too close to tell if one is within that margin. Signs are counted likewise. A percentage is null where the mean size is within the margin. Agreement between methods doesn't show that they're right.", "quantities": [{"quantity": "the harmonic wavenumber of the highest local vibrational mode of the defect's light atoms and their neighbours, in cm⁻¹", "methods_and_checks": ["Plane-wave PAW DFT in VASP, by finite displacements, in cells of 64 to 224 sites. Each method relaxes the defect itself, on one fixed lattice. A mode counts as local only outside the host's phonon bands, so a defect with none may still vibrate faster than one whose mode lies in a gap between them. Another method's value is for the mode that is highest in r²SCAN, though it may not be that method's own highest. It's r²SCAN's value times their ratio, which may be from a smaller cell or fewer k-points. A small v is a vacancy. For modes of heavier atoms, r²SCAN passed a check against 45 measured lines in semiconductors, with none in an oxide. It found no mode for one. Its harmonic values of the rest were 2.0% off on average and 9% at worst, and its changes between defects in one host were 8% off, with the right sign in 269 of the 270 that were over 3%. HSE06 was about 2% off, and PBEsol and RPBE 3 to 4% too low."], "members": [{"member": "wurtzite GaN", "note": "In r²SCAN it lies 3% above the host's phonon bands, but so near them that the longest longitudinal optical waves, which the cell lacks, may reach it. The light atom with the largest share is B (36%), which is nearest to N at 1.66 Å and N at 1.66 Å.", "r²SCAN": 761.0, "HSE06": 775.0, "PBEsol": 747.0, "RPBE": 757.0}, {"member": "zinc-blende GaAs", "note": "In r²SCAN it lies 72% above the host's phonon bands. The light atom with the largest share is B (94%), which is nearest to As at 2.18 Å and As at 2.18 Å.", "r²SCAN": 491.0, "HSE06": 513.0, "PBEsol": 495.0, "RPBE": 503.0}], "agreement": {"margin": 10.0, "all methods": {"on_each_member's_sign": {"agree": 2, "disagree": 0}, "on_each_pair's_order": {"agree": 1, "disagree": 0}}, "HSE06 against r²SCAN": {"on_each_member's_sign": {"agree": 2, "disagree": 0}, "on_each_pair's_order": {"agree": 1, "disagree": 0}, "mean_difference": 18.0, "mean_absolute_difference_as_percent_of_the_mean_size": 2.9, "mean_absolute_difference_in_changes_between_members_as_percent_of_their_mean_size": 3.0}, "PBEsol against r²SCAN": {"on_each_member's_sign": {"agree": 2, "disagree": 0}, "on_each_pair's_order": {"agree": 1, "disagree": 0}, "mean_difference": -5.0, "mean_absolute_difference_as_percent_of_the_mean_size": 1.4, "mean_absolute_difference_in_changes_between_members_as_percent_of_their_mean_size": 6.7}, "RPBE against r²SCAN": {"on_each_member's_sign": {"agree": 2, "disagree": 0}, "on_each_pair's_order": {"agree": 1, "disagree": 0}, "mean_difference": 4.0, "mean_absolute_difference_as_percent_of_the_mean_size": 1.3, "mean_absolute_difference_in_changes_between_members_as_percent_of_their_mean_size": 5.9}}}]}